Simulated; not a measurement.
{"material": "F-43m GaN(111)A on R-3 ScCl₃(0001)", "family": "junctions of semiconductors and insulators", "design": {"substrate": "ScCl3", "film": "GaN F-43m", "fit": 1}, "method": "One abrupt interface between two stoichiometric slabs in vacuum, at 0 K, with the film strained to the substrate. Indices are on the axes of each space group's standard setting. Each crystal was relaxed beforehand in r²SCAN+rVV10 in VASP. The learned potential PET-MAD ranked its faces and endings, and with D3 chose the arrangement, and but for magnetic metals and some other magnets set the film's thinning and inner displacements and each slab's far face, which DFT holds as they are. r²SCAN+rVV10 in our DFT code (PAW, 480 eV, dipole correction) relaxed up to 6 Å on each side of the interface, and the same atoms of each slab alone, for up to three pairs of endings. The values are those of the pair with the highest work of separation less the cost of its two cuts, which is the potential's less what the bare slabs gain in DFT. Band edges are those of the unstrained bulk crystals in HSE06, plus any spin–orbit shift from r²SCAN in VASP, lined up by the atoms' potentials in each slab's middle, and followed to the interface along any field there.", "check_against_measurements": {"summary": "The valence offsets were compared with published measurements on 103 pairs, whatever face was measured, and the conduction offsets on 40, many of them derived from measured gaps. They were 0.91 and 0.93 eV off (root mean square). Half of the valence offsets were within 0.38 eV, but 19 missed by over 1 eV, and the worst by 3.9 eV. Sorted afterwards, those with a face that is said to be made neutral by a partly filled plane, or with a warning of a field, did no better than predicting no change, and those with a gap of over 6 eV were about 1.2 eV off. The work and the dipole are unchecked. About a fifth of the library was added after this comparison: most of its magnets, ordered alloys and semimetals, every crystal of over 24 atoms, and those with Pr, Nd or a noble gas.", "properties": {"valence offset": {"bar": "missed, with a mean error in a change of 0.92 eV, against a bar of 0.35 and 1.76 for predicting no change", "least_change_taken_as_resolved": "0.95 eV"}, "conduction offset": {"bar": "missed, with a mean error in a change of 0.70 eV, against a bar of 0.35 and 1.42 for predicting no change", "least_change_taken_as_resolved": "0.95 eV"}}}, "known_limit": "Our DFT code often warns that a k-mesh, which is shifted off Γ, lacks the crystal's symmetry. For 107 bulk crystals with that warning, the HSE06 gaps were within 0.1 eV of VASP's. Its effect on the slabs is untested.", "warnings": ["Nothing tests how far the two crystals would react in time, or whether this interface could be grown. Other faces, endings or oxygen contents can give very different values."], "caution": "Some of these results are doubtful; see the notes after them.", "substrate": {"formula": "ScCl3", "space_group": "R-3", "lattice_lengths_A": [6.348, 6.348, 17.608], "face": "(0001)", "cells_in_the_ending": 1, "outer_planes_before_relaxing": "Cl₃, Sc₂ at 1.4 Å, Cl₃ at 2.8 Å", "on_the_relaxed_bare_face": "each element's outermost atom lies at a depth of 0.0 Å for Cl and 1.4 Å for Sc", "hse06_gap_eV": 5.15, "r2scan_rvv10_gap_without_spin_orbit_coupling_eV": 4.08, "spin_orbit_coupling_included": false, "bare_ionisation_energy_eV": 8.86, "bare_electron_affinity_eV": 3.7}, "film": {"formula": "GaN", "space_group": "F-43m", "lattice_lengths_A": [4.497, 4.497, 4.497], "face": "(111)A", "cells_in_the_ending": 4, "outer_planes_before_relaxing": "N, Ga₄ at 1.9 Å, N₄ at 2.6 Å", "on_the_relaxed_bare_face": "each element's outermost atom lies at a depth of 0.0 Å for N and 1.1 Å for Ga", "note": "The lattice lengths are the unstrained crystal's, and the bare levels the strained film's.", "hse06_gap_eV": 3.0, "r2scan_rvv10_gap_without_spin_orbit_coupling_eV": 2.14, "spin_orbit_coupling_included": true, "bare_ionisation_energy_eV": 7.61, "bare_electron_affinity_eV": 4.61}, "fit": "4 cells of GaN(111)A on 1 of ScCl₃(0001), with [1-10] along [1-210], in 34.9 Å² and 104 atoms; the film is strained by −0.2% and −0.2% in the plane and +0.1% along its normal", "values": {"valence_offset_eV": 0.01, "conduction_offset_eV": -2.13, "work_of_separation_J_per_m2": 1.27, "shortest_distance_across_A": 2.03, "interface_dipole_eV": -1.23, "alignment": "between types I and II, as the two valence edges are nearly level"}, "standard_errors": {"valence_offset_eV": 0.06, "conduction_offset_eV": 0.06, "interface_dipole_eV": 0.06}, "definitions": {"valence_offset_eV": "The film's valence edge less the substrate's.", "conduction_offset_eV": "The film's conduction edge less the substrate's.", "work_of_separation_J_per_m2": "The energy to part the interface into two relaxed slabs, with the film still strained.", "shortest_distance_across_A": "The shortest distance between an atom of the substrate and one of the film.", "interface_dipole_eV": "How far joining raises the film's levels against the substrate's, from where a common vacuum level puts them.", "standard_errors": "Rough allowances for tied endings, a field in a slab, charge in r²SCAN's bands or a semimetal's gap on the k-mesh. They aren't statistical, and leave out the method's own error."}, "search": ["the learned potential PET-MAD, with D3's dispersion, relaxed 32 placings of 2 pairs of endings, and has a work of separation of 1.19 J/m² for this one", "ScCl₃ ends, before relaxing and in one cell of its face, in Cl₃, Sc₂ at 1.4 Å, Cl₃ at 2.8 Å", "GaN(111)A is made neutral by a partly filled outer plane, and ends, before relaxing and in 4 cells of its face, in N, Ga₄ at 1.9 Å, N₄ at 2.6 Å"], "other_endings": ["in the same DFT with GaN ending in Ga₃, N₄ at 0.6 Å, Ga₄ at 2.6 Å, which ranks 1.33 J/m² behind: valence offset +2.87 eV, conduction offset +0.72 eV, dipole −0.55 eV and work of separation 0.34 J/m², with a bare ionisation energy of 5.43 eV for GaN and Ga–Cl nearest across (its joined cell's furthest atom, of Ga, moved 0.30 Å; less sure, for a field in a slab, next to no gap in the joined cell and states deep in a bare slab's gap)"], "bonding": "shortest distance across 2.03 Å (N–Sc, the film's atom first); contacts within 1.17 times their covalent radii and 0.7 Å of both atoms' shortest: N–Sc 5.7 per nm² at 2.03 Å, Ga–Cl 8.6 per nm² at 2.15–2.23 Å", "structure": {"cell_A": [[6.348, 0.0, 0.0], [-3.174, 5.498, 0.0], [0.0, 0.0, 57.6]], "symbols": "Cl Cl Cl Sc Sc Cl Cl Cl Cl Cl Cl Sc Sc Cl Cl Cl Cl Cl Cl Sc Sc Cl Cl Cl Cl Cl Cl Sc Sc Cl Cl Cl N N N Ga Ga Ga Ga N N N N Ga Ga Ga Ga N N N N Ga Ga Ga Ga N N N N Ga Ga Ga Ga N N N N Ga Ga Ga Ga N N N N Ga Ga Ga Ga N N N N Ga Ga Ga Ga N N N N Ga Ga Ga Ga N N N N Ga Ga Ga Ga N", "substrate_atoms": 32, "positions_from_the_learned_potential_A": [[4.08, 3.67, 6.78], [4.31, 0.13, 6.78], [1.13, 1.7, 6.78], [3.17, 1.83, 8.2], [6.34, 0.0, 8.2], [2.26, 3.66, 9.61], [5.21, 1.71, 9.61], [2.04, 0.13, 9.61], [0.92, 1.83, 12.68], [-2.05, 3.78, 12.68], [1.13, 5.38, 12.68], [-3.17, 5.5, 14.09], [-0.0, 3.67, 14.09], [-0.92, 1.83, 15.51], [-1.13, 5.38, 15.51], [2.05, 3.79, 15.51], [4.09, 0.0, 18.55], [1.13, 1.95, 18.55], [4.3, 3.54, 18.55], [-0.0, 3.67, 19.96], [3.17, 1.83, 19.96], [-0.92, 5.5, 21.38], [2.05, 3.55, 21.38], [-1.13, 1.95, 21.38], [-2.17, 3.77, 24.21], [4.33, 0.24, 24.53], [1.16, 1.79, 24.53], [3.22, 2.24, 25.86], [3.22, 5.3, 25.86], [0.09, 3.79, 27.27], [4.86, 1.11, 27.4], [1.69, 0.94, 27.4], [1.66, 1.05, 50.82], [4.78, 1.05, 50.82], [3.22, 3.76, 50.82], [-1.75, 4.83, 50.2], [1.85, 4.83, 50.2], [3.22, 1.96, 50.27], [0.05, 1.7, 50.2], [-1.52, 4.7, 48.27], [1.62, 4.69, 48.27], [3.22, 1.96, 48.25], [0.05, 1.98, 48.27], [-1.56, 2.86, 47.63], [1.65, 2.86, 47.63], [3.22, 0.14, 47.63], [0.05, 0.12, 47.6], [-1.54, 2.87, 45.68], [1.63, 2.87, 45.68], [3.22, 0.12, 45.68], [0.04, 0.12, 45.68], [4.8, 1.04, 45.03], [1.63, 1.04, 45.03], [0.04, 3.79, 45.03], [3.22, 3.79, 45.03], [4.8, 1.04, 43.08], [1.63, 1.04, 43.08], [0.04, 3.79, 43.08], [3.22, 3.79, 43.08], [1.63, 4.7, 42.43], [-1.54, 4.7, 42.43], [0.04, 1.96, 42.43], [3.22, 1.96, 42.43], [1.63, 4.7, 40.48], [-1.54, 4.7, 40.48], [0.04, 1.96, 40.48], [3.22, 1.96, 40.48], [1.63, 2.87, 39.83], [-1.54, 2.87, 39.83], [0.04, 0.12, 39.83], [3.22, 0.12, 39.83], [1.63, 2.87, 37.88], [-1.54, 2.87, 37.88], [0.04, 0.12, 37.88], [3.22, 0.12, 37.88], [1.63, 1.04, 37.23], [4.8, 1.04, 37.23], [3.22, 3.79, 37.23], [0.04, 3.79, 37.23], [1.63, 1.04, 35.28], [4.8, 1.04, 35.28], [3.22, 3.79, 35.28], [0.04, 3.79, 35.28], [-1.54, 4.7, 34.63], [1.63, 4.7, 34.63], [3.22, 1.96, 34.63], [0.04, 1.96, 34.63], [-1.55, 4.7, 32.69], [1.63, 4.7, 32.69], [3.22, 1.96, 32.68], [0.04, 1.96, 32.65], [-1.56, 2.89, 32.02], [1.64, 2.89, 32.02], [3.22, 0.11, 32.09], [0.04, 0.1, 32.04], [-1.59, 2.91, 30.06], [1.66, 2.89, 30.06], [3.22, 0.1, 30.15], [0.04, 0.06, 30.07], [4.81, 1.05, 29.64], [1.63, 1.03, 29.64], [0.04, 3.77, 29.44], [3.2, 3.77, 29.1], [3.18, 3.77, 27.19]], "relaxed_positions_A": [[4.08, 3.67, 6.78], [4.31, 0.13, 6.78], [1.13, 1.7, 6.78], [3.17, 1.83, 8.2], [6.34, 0.0, 8.2], [2.26, 3.66, 9.61], [5.21, 1.71, 9.61], [2.04, 0.13, 9.61], [0.92, 1.83, 12.68], [-2.05, 3.78, 12.68], [1.13, 5.38, 12.68], [-3.17, 5.5, 14.09], [0.0, 3.67, 14.09], [-0.92, 1.83, 15.51], [-1.13, 5.38, 15.51], [2.05, 3.79, 15.51], [4.09, 0.0, 18.55], [1.13, 1.95, 18.55], [4.3, 3.54, 18.55], [0.0, 3.67, 19.96], [3.17, 1.83, 19.96], [-0.92, 5.5, 21.38], [2.05, 3.55, 21.38], [-1.13, 1.95, 21.38], [-2.18, 3.77, 24.21], [4.32, 0.23, 24.54], [1.14, 1.81, 24.55], [3.22, 2.24, 25.85], [3.22, 5.3, 25.85], [0.08, 3.79, 27.29], [4.86, 1.09, 27.41], [1.68, 0.95, 27.41], [1.66, 1.05, 50.83], [4.78, 1.05, 50.82], [3.22, 3.75, 50.82], [-1.75, 4.83, 50.21], [1.85, 4.82, 50.21], [3.22, 1.95, 50.28], [0.05, 1.7, 50.21], [-1.52, 4.69, 48.28], [1.62, 4.69, 48.28], [3.22, 1.95, 48.26], [0.05, 1.97, 48.28], [-1.56, 2.86, 47.64], [1.65, 2.86, 47.63], [3.22, 0.14, 47.63], [0.05, 0.12, 47.61], [-1.54, 2.87, 45.68], [1.63, 2.87, 45.68], [3.22, 0.12, 45.68], [0.04, 0.12, 45.68], [4.8, 1.04, 45.03], [1.63, 1.04, 45.03], [0.04, 3.79, 45.03], [3.22, 3.79, 45.03], [4.8, 1.04, 43.08], [1.63, 1.04, 43.08], [0.04, 3.79, 43.08], [3.22, 3.79, 43.08], [1.63, 4.7, 42.43], [-1.54, 4.7, 42.43], [0.04, 1.95, 42.43], [3.22, 1.95, 42.43], [1.63, 4.7, 40.48], [-1.54, 4.7, 40.48], [0.04, 1.95, 40.48], [3.22, 1.95, 40.48], [1.63, 2.87, 39.83], [-1.54, 2.87, 39.83], [0.04, 0.12, 39.83], [3.22, 0.12, 39.83], [1.63, 2.87, 37.88], [-1.54, 2.87, 37.88], [0.04, 0.12, 37.88], [3.22, 0.12, 37.88], [1.63, 1.04, 37.23], [4.8, 1.04, 37.23], [3.22, 3.79, 37.23], [0.04, 3.79, 37.23], [1.63, 1.04, 35.28], [4.8, 1.04, 35.28], [3.22, 3.79, 35.28], [0.04, 3.79, 35.28], [-1.54, 4.7, 34.63], [1.63, 4.7, 34.63], [3.22, 1.95, 34.63], [0.04, 1.95, 34.63], [-1.55, 4.7, 32.7], [1.64, 4.7, 32.7], [3.22, 1.96, 32.69], [0.04, 1.95, 32.66], [-1.56, 2.89, 32.02], [1.65, 2.88, 32.01], [3.22, 0.11, 32.09], [0.04, 0.1, 32.04], [-1.58, 2.91, 30.07], [1.66, 2.89, 30.06], [3.23, 0.1, 30.15], [0.04, 0.06, 30.08], [4.81, 1.05, 29.64], [1.63, 1.03, 29.63], [0.04, 3.77, 29.44], [3.21, 3.77, 29.09], [3.18, 3.77, 27.19]], "largest_force_eV_per_A": 0.051}, "notes_on_the_results": {"warnings": ["The slab of GaN carries a field, by which its levels are put 0.42 eV lower at the interface than in its middle. The values are less sure for that.", "Alone, the slab of GaN has states deep in its gap, as a face that isn't fully reconstructed does. Its bare levels, the dipole and the work may therefore be far from a real surface's, and so may the line-up where the crystals hardly bond.", "The joined cell has rearranged, moving an atom of Cl in ScCl₃ by 2.2 Å, and another search could end elsewhere.", "The crystals have begun to react or mix, and the values include that. These atoms have lost at least half of their shortest bonds to their own crystal, and are bonded to the other: 1 Cl of ScCl₃ (from Sc to Ga).", "Alone, the slab of GaN has rearranged, moving an atom of N by 2.0 Å. Its bare levels are that slab's, and the work is measured against it."]}, "run_times": ["structure search with the learned potential PET-MAD and D3 (104 atoms): 273 s on 16 vCPUs (AMD EPYC).", "r²SCAN+rVV10 potentials and edges of a bulk crystal in our DFT code, 2 runs (2 to 8 atoms): 6 to 7 s each on 16 vCPUs (AMD EPYC).", "HSE06 band edges of a bulk crystal in our DFT code, 2 runs (2 to 8 atoms): 4 to 12 s each on 16 vCPUs (AMD EPYC).", "r²SCAN+rVV10 relaxation of a slab in our DFT code, 5 runs (32 to 104 atoms): 19 to 797 s each on 16 vCPUs (AMD EPYC, Intel Xeon).", "r²SCAN+rVV10 single point of a slab in our DFT code, 5 runs (32 to 104 atoms): 15 to 235 s each on 16 vCPUs (AMD EPYC, Intel Xeon)."]}